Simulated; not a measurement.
{"material": "amorphous Si₅₆Al₃₂Sr₁₂ oxide", "family": "silicate, aluminate and oxynitride glasses", "design": {"Al": 32, "Mg": 0, "Sr": 12, "La": 0, "Y": 0, "Sc": 0, "Ta": 0, "Ti": 0, "nitrogen": 0}, "nominal_atomic_percent": {"Si": 20.59, "Al": 11.77, "Sr": 4.41, "O": 63.23}, "method": "One small cell of this glass, which a learned potential quenched from the melt. r²SCAN in the DFT code relaxed the atoms without spin, in a cell whose volume the potential had set, and HSE06 was run on the result. A gap lies between a cell's highest filled and lowest empty levels at Γ, so tail and defect states count. The formation energy is from the elements' crystals and O₂ and N₂ molecules, with no correction. The quench is many orders of magnitude faster than any real melt's, and the glass has no hydrogen or pores, so a deposited film may be denser or lighter. This composition may crystallise or unmix when it is really melted.", "check_against_measurements": "None of these values has been checked against measurements.", "atoms_in_the_cell": {"Al": 10, "O": 52, "Si": 17, "Sr": 3}, "shows_crystalline_order": false, "formation_energy_ev_per_atom": -3.038, "r2scan_gap_ev": 4.597, "hse06_gap_ev": 5.718, "relaxation": {"converged": true, "steps": 9, "energy_change_ev": -0.096, "largest_force_left_ev_per_angstrom": 0.036}, "structure_from_the_learned_potential": {"cubic_cell_side_angstrom": 10.518, "positions_angstrom": {"Al": [[1.954, 7.123, 8.232], [4.568, 8.937, 0.699], [10.073, 10.045, 0.797], [9.995, 5.47, 1.232], [6.746, 6.736, 3.998], [1.602, 3.85, 9.864], [7.816, 5.179, 5.863], [0.011, 4.928, 4.455], [0.311, 1.293, 7.838], [7.019, 7.915, 7.191]], "O": [[6.504, 0.45, 8.023], [0.734, 10.092, 2.106], [2.787, 5.842, 2.794], [2.267, 8.316, 3.199], [7.236, 4.966, 4.11], [2.915, 6.354, 6.891], [0.218, 6.946, 8.309], [2.187, 5.254, 8.954], [3.023, 3.315, 0.13], [5.385, 9.17, 9.667], [8.057, 9.339, 6.556], [3.779, 10.464, 7.999], [4.476, 7.17, 1.054], [4.535, 4.413, 7.892], [7.473, 4.357, 1.506], [0.111, 3.977, 0.447], [5.665, 2.641, 0.502], [1.012, 3.568, 4.522], [7.008, 4.344, 7.092], [8.282, 2.936, 10.039], [5.492, 8.844, 6.976], [0.394, 2.755, 8.968], [10.241, 8.821, 10.071], [8.473, 9.569, 1.28], [6.438, 4.748, 9.695], [7.551, 1.31, 5.75], [7.551, 10.341, 3.608], [8.29, 7.726, 8.503], [9.515, 4.677, 2.891], [5.06, 6.669, 3.629], [9.167, 6.341, 10.474], [4.762, 4.658, 1.761], [5.48, 1.313, 4.106], [1.836, 8.768, 6.986], [5.912, 9.296, 1.769], [0.972, 1.557, 6.266], [9.498, 5.249, 5.783], [6.043, 6.624, 8.075], [3.084, 0.076, 3.641], [2.691, 8.34, 9.25], [9.143, 0.932, 7.805], [3.19, 9.834, 1.14], [3.248, 2.276, 4.976], [3.804, 2.266, 2.359], [1.308, 0.225, 8.747], [10.032, 1.243, 0.45], [2.251, 3.713, 6.859], [7.266, 6.899, 5.69], [7.635, 7.726, 2.926], [7.81, 2.486, 3.415], [0.616, 6.657, 1.69], [0.746, 6.528, 4.308]], "Si": [[3.911, 1.493, 3.754], [9.652, 7.51, 9.389], [9.846, 2.618, 10.262], [7.383, 9.273, 2.389], [2.256, 9.797, 2.425], [5.288, 9.892, 8.217], [7.087, 1.224, 4.224], [3.049, 4.888, 7.561], [1.826, 2.739, 5.618], [7.851, 0.359, 7.057], [7.989, 4.017, 3.0], [6.009, 5.034, 8.129], [6.94, 3.569, 0.153], [4.289, 6.122, 2.278], [2.372, 9.652, 8.302], [1.557, 6.868, 2.948], [4.247, 3.224, 1.151]], "Sr": [[10.058, 7.894, 6.131], [6.819, 7.171, 10.49], [3.667, 8.264, 5.396]]}}, "structure_relaxed_by_dft": {"cubic_cell_side_angstrom": 10.518, "positions_angstrom": {"Al": [[1.933, 7.156, 8.202], [4.565, 8.974, 0.744], [10.041, 10.006, 0.805], [9.998, 5.456, 1.221], [6.771, 6.762, 4.028], [1.609, 3.846, 9.872], [7.831, 5.159, 5.873], [0.034, 4.916, 4.448], [0.304, 1.311, 7.805], [7.035, 7.919, 7.211]], "O": [[6.5, 0.434, 8.045], [0.679, 10.028, 2.143], [2.816, 5.826, 2.824], [2.281, 8.296, 3.187], [7.247, 4.99, 4.102], [2.932, 6.37, 6.904], [0.194, 6.953, 8.263], [2.156, 5.244, 8.942], [3.043, 3.339, 0.144], [5.382, 9.179, 9.702], [8.04, 9.356, 6.541], [3.77, 10.449, 7.985], [4.495, 7.194, 1.091], [4.522, 4.417, 7.92], [7.506, 4.362, 1.481], [0.118, 3.947, 0.465], [5.679, 2.638, 0.526], [1.083, 3.588, 4.459], [6.99, 4.315, 7.074], [8.287, 2.908, 10.034], [5.493, 8.819, 7.017], [0.398, 2.747, 8.974], [10.279, 8.785, 10.094], [8.408, 9.53, 1.22], [6.45, 4.719, 9.679], [7.513, 1.336, 5.759], [7.632, 10.373, 3.595], [8.293, 7.767, 8.527], [9.512, 4.681, 2.89], [5.086, 6.684, 3.649], [9.176, 6.332, 10.47], [4.796, 4.682, 1.761], [5.463, 1.21, 4.083], [1.825, 8.76, 6.96], [5.856, 9.352, 1.874], [0.959, 1.6, 6.236], [9.51, 5.18, 5.77], [6.067, 6.608, 8.088], [3.022, 0.097, 3.623], [2.656, 8.356, 9.242], [9.138, 0.935, 7.783], [3.143, 9.835, 1.131], [3.277, 2.259, 4.997], [3.809, 2.295, 2.379], [1.281, 0.215, 8.694], [10.032, 1.211, 0.444], [2.255, 3.744, 6.828], [7.301, 6.887, 5.72], [7.641, 7.769, 2.965], [7.749, 2.514, 3.425], [0.66, 6.609, 1.669], [0.744, 6.526, 4.293]], "Si": [[3.901, 1.472, 3.751], [9.663, 7.509, 9.381], [9.857, 2.588, 10.264], [7.37, 9.301, 2.393], [2.219, 9.783, 2.421], [5.275, 9.884, 8.24], [7.073, 1.219, 4.226], [3.041, 4.904, 7.568], [1.85, 2.756, 5.593], [7.826, 0.371, 7.058], [7.98, 4.035, 2.994], [6.008, 5.02, 8.121], [6.953, 3.554, 0.146], [4.309, 6.14, 2.3], [2.356, 9.649, 8.284], [1.576, 6.849, 2.941], [4.268, 3.241, 1.169]], "Sr": [[10.06, 7.979, 6.075], [6.812, 7.163, 10.461], [3.68, 8.291, 5.416]]}}, "run_times": ["a learned potential's quench at 7 K/ps in LAMMPS, 4 melts to a run, 4 runs (397 to 400 atoms): 3,598 to 3,766 s each on 4 vCPUs (AMD EPYC).", "a learned potential's quench of 6 small cells in LAMMPS (82 atoms): 217 s on 4 vCPUs (AMD EPYC).", "r²SCAN relaxation, 6 runs (79 to 84 atoms): 19 to 105 s each on 16 vCPUs (AMD EPYC).", "r²SCAN single point, 6 runs (79 to 84 atoms): 8 to 12 s each on 16 vCPUs (AMD EPYC).", "HSE06 single point, 6 runs (79 to 84 atoms): 17 to 25 s each on 16 vCPUs (AMD EPYC)."]}